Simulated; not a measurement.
{"reaction": "RhCp(CO)2 + PH3 → Rh(PH2)(CO)2 + CpH", "what": "Protolysis in the gas: the PH2 of PH3 takes the place of Cp on Rh, and that leaves with its H.", "abbreviations": {"CpH": "cyclopentadiene, C5H6", "Cp": "cyclopentadienyl, C5H5"}, "about": "One reaction of two uncharged molecules in the gas. The first is a precursor for atomic layer or chemical vapour deposition, a fragment of one or the product of its earlier exchanges, and the other a co-reactant, etchant, by-product or radical that it may meet. Such reactions run where doses overlap, and are only analogues of those on a surface. The reaction was listed by rule, so the same pair may react faster in another way, and its molecules may never have been made. Each is taken as a monomer, though some, such as BH3 and many of Al's, dimerise. Formulas show which atoms are joined, and no multiple bonds.", "method": {"program": "PySCF 2.15.1, in Gaussian basis sets with density fitting. Elements beyond Kr have scalar-relativistic core potentials, and lighter ones no relativity.", "search": "The learned potential OrbMol-v2 searched each molecule's shapes, conformers and spins. It sought the path from random guesses with the bonds half made, and by drawing the free molecules together, and followed each saddle down on both sides. Isomers of one complex are taken to interconvert freely.", "structures": "The lowest few forms of each molecule and the lowest path's saddles were relaxed in ωB97X-D3(BJ), in def2-TZVP with def2-SVP on C and H. So were that path's intermediates, and the reactants' complex and the deepest one where the potential binds them by over 34 kJ/mol, in one whole spin. That functional also gave the harmonic vibrations (by finite differences), the dipoles, the Mayer bond orders and the Hirshfeld charges, whose free atoms are spherical, spin-restricted Hartree–Fock ones.", "energies": "Single points on those structures in def2-TZVPD, with no counterpoise correction. ωB97M-V is the main method, and each molecule has the spin that is lowest in it. Open shells are unrestricted, and so is a singlet saddle, pair's complex or molecule with a partly filled d shell, where ωB97X-D3(BJ) finds that lower. Those states were tested for stability only in that functional, from which the others start. The d⁰ molecules of Cr, Ru and Os were tested too, unless a doubt says otherwise, but are taken as open shells only where all four functionals prefer that by 8 kJ/mol or more, since exact exchange favours it. Other singlet molecules are restricted and untested. r²SCAN has no exact exchange, and usually puts barriers too low. Spin–orbit coupling is left out, but for the levels of free O, OH and halogen atoms, which are from separate first-order PBE0 runs in our DFT code.", "CCSD(T)": "On restricted Hartree–Fock orbitals with a frozen core, in def2-TZVPP, plus MP2's change on going to def2-QZVPP. It isn't extrapolated to a complete basis. Transition metals' outer s and p shells, and the d shells of Ga to Br and In to I, are correlated in these valence bases with no counterpoise correction, which overbinds their saddles and complexes (by up to 26 kJ/mol, or 39%, in a few tests in MP2).", "thermal_terms": "Ideal gases at 1 bar, of rigid rotors with unscaled harmonic vibrations, each in one conformer. The entropy of modes under about 100 cm⁻¹ is damped by Grimme's formula. All the methods share these terms.", "rates": "Transition-state theory from the free reactants over each saddle, with Eckart's tunnelling. That is in series with their meeting, as hard spheres 5 Å across, and with the products' parting, by detailed balance with such a meeting (or for a single product, with its falling apart at kT/h). They're forward rates, in the limit of high pressure, with any complex in a steady state. An error of 10 kJ/mol changes one eightfold at 300 °C. The shared entropies' error can be tenfold too, and isn't in the spread."}, "known_errors": ["Against measurements on small molecules, ωB97M-V missed three of our five marks. Its reaction enthalpies are off by 7 kJ/mol on average (8%) in 27 cases with no transition metal, which passed, and by 20 (24%) in 14 with one, which missed. Its 16 rates of abstraction are off threefold on average, which passed. Its 12 other rates are off twentyfold, and their changes between like cases by 106%, which missed. The worst are its only two of transition metals: Ti(NMe2)4 with NH3 is ten million times too slow, for no known reason, and Fe(CO)4 with H2, which changes spin, 20,000 times too fast. Its 20 activation energies are off by 7 kJ/mol (42%), which missed. In that order CCSD(T), which lacks that Ti case, is off by 6%, 16%, elevenfold, eightfold and 21%. Four more cases have no calculated rate. Nearly all the rates are of silanes and germanes, and none is of Mo, W, Ru, Rh or Ir, nor of an exchange between centres, a silylation, an addition to an oxo or a transfer of O.", "In 47 random cases with a rate, most of them small, a separate search from other random starts gave one over ten times higher in 1 (2%), by 300,000 times, and over ten times lower in 2.", "DFT refines only the potential's lowest saddle for a stage, unless that fails. "], "molecules": {"RhCp(CO)2": {"spin": "singlet", "reacting_bonds": ["Rh–C 2.23 Å, order 0.39; summed over that group's 5 donor atoms, 1.68"], "charges_e": ["Rh +0.21"], "dipole_D": 2.34, "symmetry_number": 1}, "PH3": {"spin": "singlet", "reacting_bonds": ["H–P 1.42 Å, order 0.98"], "dipole_D": 0.72, "symmetry_number": 3}, "Rh(PH2)(CO)2": {"spin": "singlet", "reacting_bonds": ["Rh–P 2.27 Å, order 0.99"], "charges_e": ["Rh +0.16"], "dipole_D": 1.12, "symmetry_number": 1}, "CpH": {"spin": "singlet", "reacting_bonds": ["H–C 1.11 Å, order 0.92"], "dipole_D": 0.49, "symmetry_number": 2}}, "reaction_enthalpy_at_298_K_kJ_mol": {"ωB97M-V": 143.8, "PW6B95-D3(BJ)": 139.3, "PBE0-D3(BJ)": 132.0, "r²SCAN-D4": 135.7, "CCSD(T)": 151.9, "range": "19.9 kJ/mol, 14% of their mean size", "signs": "agree"}, "of_which_zero_point_kJ_mol": 3.6, "reaction_entropy_at_298_K_J_mol_K": 32.2, "ωB97M-V_reaction_free_energy_at_1_bar_kJ_mol": {"100 °C": 131.7, "200 °C": 128.3, "300 °C": 124.9, "400 °C": 121.4}, "paths": [{"whole_spin": "singlet", "tries": 176, "path": "The lowest found. A lower one may exist.", "stages": [{"saddle_between": "the reactants' complex and the products' complex, by descents on the potential, whose saddle is like this one", "imaginary_mode_cm-1": "1126i", "enthalpy_over_the_free_reactants_at_298_K_kJ_mol": {"ωB97M-V": 104.2, "PW6B95-D3(BJ)": 96.2, "PBE0-D3(BJ)": 70.2, "r²SCAN-D4": 69.4, "range": "34.8 kJ/mol, 41% of their mean size", "signs": "agree"}, "of_which_zero_point_kJ_mol": -2.5, "entropy_at_298_K_J_mol_K": -156.2, "parting": ["Rh–C 2.33 Å, order 0.35; summed over that group's 5 donor atoms, 0.59", "H–P 1.72 Å, order 0.46"], "forming": ["Rh–P 2.31 Å, order 0.75", "H–C 1.36 Å, order 0.46"], "other_bonds_between_the_two": ["C–P 2.83 Å, order 0.13"], "charge_on_the_first_reactants_atoms_e": -0.04, "structure_Å": "Rh 0.00 0.00 0.00; C -0.45 -1.30 3.28; H -1.05 -1.83 4.03; C 0.99 -1.44 3.12; H 1.57 -2.33 3.40; C 1.47 -0.35 2.44; H 2.50 -0.18 2.13; C 0.36 0.59 2.23; H 0.48 1.66 2.10; C -0.79 0.00 2.79; H -1.77 0.48 2.87; C -0.30 -0.43 -1.76; O -0.48 -0.68 -2.86; C 0.93 1.64 -0.40; O 1.48 2.59 -0.68; P -0.99 -2.03 0.47; H -0.74 -2.03 2.17; H -0.81 -3.05 -0.50; H -2.40 -1.94 0.37"}], "lowest_complexes_found": [{"what": "the products' complex", "enthalpy_over_the_free_reactants_at_298_K_kJ_mol": {"ωB97M-V": 47.9, "PW6B95-D3(BJ)": 50.4, "PBE0-D3(BJ)": 32.9, "r²SCAN-D4": 34.5, "range": "17.5 kJ/mol, 42% of their mean size", "signs": "agree"}, "entropy_at_298_K_J_mol_K": -163.9, "parting": ["Rh–C 2.14 Å, order 0.64; summed over that group's 5 donor atoms, 2.21", "H–P 2.70 Å, order 0.00"], "forming": ["Rh–P 2.42 Å, order 0.84", "H–C 1.10 Å, order 0.95"], "charge_on_the_first_reactants_atoms_e": 0.18}]}], "rates": {"°C": [100, 200, 300, 400], "log10_rate_constant_cm3_per_molecule_and_s": {"ωB97M-V": [-29.2, -26.0, -23.8, -22.3], "PW6B95-D3(BJ)": [-28.2, -25.1, -23.1, -21.7], "PBE0-D3(BJ)": [-26.3, -22.6, -20.8, -19.7], "r²SCAN-D4": [-26.8, -22.8, -20.8, -19.6], "range": [2.9, 3.4, 3.0, 2.7]}, "ωB97M-V_log10_chance_per_collision": [-19.8, -16.6, -14.5, -13.0], "ωB97M-V_limited_at_300_°C_by": "a saddle", "ωB97M-V_tunnelling_factor_at_the_highest_saddle": [1.0, 1.0, 1.0, 1.0]}, "run_times": ["search over shapes, conformers and spins, with the learned potential OrbMol-v2, 4 runs (4 to 15 atoms): 14 to 73 s each on 4 vCPUs (AMD EPYC, Intel Xeon).", "ωB97X-D3(BJ) relaxations and vibrations, and single points in four functionals, in PySCF (15 atoms): 1,182 s on 8 vCPUs (AMD EPYC).", "ωB97X-D3(BJ) relaxations and vibrations, and single points in four functionals, in PySCF, 2 runs (4 to 11 atoms): 21 to 154 s each on 4 vCPUs (AMD EPYC).", "ωB97X-D3(BJ) relaxations and vibrations, and single points in four functionals, in PySCF (8 atoms): 2,421 s on 16 vCPUs (AMD EPYC).", "search for a reaction's path, with the learned potential OrbMol-v2, 2 runs (19 atoms): 577 to 821 s each on 16 vCPUs (AMD EPYC, Intel Xeon).", "ωB97X-D3(BJ) saddle search and vibrations, and single points in four functionals, in PySCF (19 atoms): 1,975 s on 8 vCPUs (AMD EPYC).", "ωB97X-D3(BJ) relaxation of a complex, its vibrations, and single points in four functionals, in PySCF (19 atoms): 2,367 s on 8 vCPUs (Intel Xeon).", "CCSD(T) in a triple-zeta basis, and MP2 in that and a quadruple-zeta one, in PySCF (15 atoms): 4,717 s on 32 vCPUs (Intel Xeon).", "CCSD(T) in a triple-zeta basis, and MP2 in that and a quadruple-zeta one, in PySCF (4 atoms): 7 s on 4 vCPUs (AMD EPYC).", "CCSD(T) in a triple-zeta basis, and MP2 in that and a quadruple-zeta one, in PySCF, 2 runs (8 to 11 atoms): 295 to 995 s each on 8 vCPUs (AMD EPYC)."]}